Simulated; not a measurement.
{"formula": "Fr2NaHoCl6", "space_group": "Fm-3m", "property": "effective masses", "method": {"name": "r²SCAN+rVV10 without spin–orbit coupling or phonons, as the bare bands' conductivity masses, averaged over each edge's carriers at 300 K", "program": "Our DFT code and BoltzTraP2 26.3.1", "known_error": "We have no test with 4f electrons in the core, and in our tests against HSE06 with spin–orbit coupling, r²SCAN's mean masses were 8% off for the electrons of 12 semiconductors and 13% off for the holes of nine, which were mostly too light."}, "notes": ["The distance to the next band is the least at one k-point, among the states within 0.1 eV of the edge.", "Spin–orbit coupling on its heavy atoms can change the masses markedly.", "Real 4f levels, which are left out, can lie within the gap, and then take the place of a band edge.", "Spin–orbit coupling splits a degenerate valence top, and in our tests on nine cubic crystals made the holes' density-of-states mass 1.8 times lighter.", "The remaining notes are on the crystal's structure and ground state.", "Nearly all the compounds of Fr from which the hull is built are copies of like elements' compounds, so a missing competing phase is likelier than usual.", "Ho is calculated as trivalent, with its 4f electrons held in the core, so their moment and levels are left out. Its PAW file is pslibrary's, regenerated with an added f projector that was set by agreement with VASP.", "The gap in r²SCAN+rVV10 is usually too narrow, but the 4f levels that are left out, above all Pr's and Tb's, can really lie inside a wide gap, and make the real one narrower still.", "The ground state's values with spin–orbit coupling are our DFT code's without it, plus the changes that VASP finds in r²SCAN, since our DFT code can't add it with our PAW files that hold 4f electrons in the core."], "values": {"electron_mass_mₑ": 1.6, "electron_density_of_states_mass_mₑ": 3.9, "effective_density_of_conduction_states_at_300_K_per_cm3": 1.9e+20, "conduction_bottom_at": "Γ", "distance_to_the_next_conduction_band_eV": 0.0, "hole_mass_mₑ": 2.5, "hole_density_of_states_mass_mₑ": 9.6, "effective_density_of_valence_states_at_300_K_per_cm3": 7.4e+20, "valence_top_at": "Γ", "distance_to_the_next_valence_band_eV": 0.0}, "structure": {"cell": {"a": 10.675}, "sites": [["Fr", "8c", 0.25, 0.25, 0.25], ["Na", "4a", 0, 0, 0], ["Ho", "4b", 0.5, 0.5, 0.5], ["Cl", "24e", 0.2558, 0, 0]], "relaxed_in": "r²SCAN+rVV10", "starting_structure": "a guess, made by putting other elements into another crystal's structure, with its cell estimated from like compounds, by learned potentials and a fit to DFT's volumes"}, "ground_state": {"method": "r²SCAN+rVV10", "program": "our DFT code", "energy_above_hull_meV_per_atom": 0, "magnetic_order_without_4f_moments": "none"}, "notes_on_the_results": {"notes": ["Three bands meet at the conduction bottom, to within 5 meV.", "Three bands meet at the valence top, to within 5 meV."]}, "run_times": {"this_property": ["Our DFT code, r²SCAN+rVV10 single point with band energies, 3 runs (10 atoms, 3×3×3 k-mesh): from 21 s (bands at 1 k-point) to 30 s (bands at 12 k-points) on 4 vCPUs (Intel Xeon), summing to 76 s.", "Our DFT code, r²SCAN+rVV10 single point with band energies, 4 runs (10 atoms, 3×3×3 k-mesh): from 14 s (bands at 76 k-points) to 50 s (bands at 320 k-points) on 16 vCPUs (Intel Xeon), summing to 2.0 min.", "BoltzTraP2, band interpolation and Boltzmann transport (10 atoms, 10 bands, 188 irreducible k-points): 8 s on 4 vCPUs (AMD EPYC).", "Together these used 37 vCPU-minutes."]}}